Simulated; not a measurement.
{"formula": "SrSe2F10", "space_group": "C2/c", "property": "Bader charges", "method": {"name": "r²SCAN+rVV10, with Bader's analysis of the density", "program": "our DFT code", "known_error": "In our tests on over 100 crystals, our DFT code's and VASP's mean charges of an element differed by 0.01 e in the median, and by about 0.3 e at most, in perchlorates, where our DFT code's match a calculation with all the electrons."}, "notes": ["Sites are numbered by element in the order of the structure's list, and are given only where an element's atoms differ by 0.05 e or more.", "A Bader charge is not an oxidation state: in a salt it's usually smaller, and in an alloy it also counts how the atoms share the space.", "Our own script averages the atoms' charges, and gives any maximum of the density on a bond between two like atoms of a non-metal or metalloid to those atoms.", "The remaining notes are on the crystal's structure and ground state.", "The gap of a halide in r²SCAN+rVV10 is typically 25 to 35% too narrow, by our tests."], "values": {"mean_charges_e": {"Sr": 1.78, "Se": 2.45, "F": -0.67}, "charges_of_unlike_sites_e": {"F1": -0.65, "F2": -0.71, "F3": -0.67, "F4": -0.67, "F5": -0.64}, "mean_basin_volumes_Å3": {"Sr": 16.4, "Se": 11.6, "F": 12.9}}, "structure": {"cell": {"a": 16.661, "b": 4.523, "c": 9.712, "beta": 112.51}, "sites": [["Sr", "4e", 0, 0.0637, 0.25], ["Se", "8f", 0.1533, 0.4407, 0.5654], ["F", "8f", 0.0574, 0.2486, 0.5477], ["F", "8f", 0.0719, 0.4187, 0.8693], ["F", "8f", 0.1092, 0.2809, 0.1559], ["F", "8f", 0.1661, 0.108, 0.462], ["F", "8f", 0.1996, 0.2537, 0.7385]], "relaxed_in": "r²SCAN+rVV10", "starting_structure": "a guess, made by putting other elements into a known structure and scaling its cell"}, "ground_state": {"method": "r²SCAN+rVV10", "program": "our DFT code", "energy_above_hull_meV_per_atom": 0, "magnetic_order": "none"}, "run_times": {"this_property": ["Our DFT code, r²SCAN+rVV10 single point with Bader charges (26 atoms, 108 k-points): 19 s on 16 vCPUs (AMD EPYC)."]}}